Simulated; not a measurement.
{"series": "Paramagnetic pairs with As on a site of Si in silicon, at the charge +1", "what_changes": "its partner (a small v is a vacancy)", "about": "These values are gathered from the members' own records, and the series may have further members that aren't given here. A pair of members is compared in the methods that have both. The methods disagree on it if two put it in opposite orders, each by more than any stated margin, and it's otherwise too close to tell if one is within that margin. Signs are counted likewise. A percentage is null where the mean size is within the margin. Agreement between methods doesn't show that they're right.", "quantities": [{"quantity": "the principal hyperfine coupling of ²⁹Si, for the shell and along the axis where it's largest in HSE06, in MHz", "methods_and_checks": ["These are calculated by DFT in VASP, in HSE06, a dielectric-dependent PBE0, r²SCAN and PBEsol, all at HSE06's static structure, with no spin–orbit coupling. Even in the hybrids, a small isotropic part can be off by tens of per cent or more for that reason, as each record's tests on radicals show. Each cell has one k-point. For the same spin density a coupling goes as 1/S. Against measured couplings, HSE06's median error in size was 7% for nuclei other than transition-metal guests' own, which passed our check, and 39% for those, which missed it: d³ and d⁵ ions were too small, and the d⁷ and d⁸ ions of Co, Ni and Cu too large."], "members": [{"member": "F_i, S = 1/2", "note": "never the lowest charge; its spin is spread widely", "HSE06": -213.0, "DD-PBE0": -186.0, "r²SCAN": -227.0, "PBEsol": -159.0}, {"member": "N_i, S = 1/2", "note": "never the lowest charge. In PBEsol this coupling differs between the one k-point and a mesh by 17% of the larger.", "HSE06": -276.0, "DD-PBE0": -234.0, "r²SCAN": -298.0, "PBEsol": -182.0}, {"member": "Zn_Si, S = 1", "note": "another state is close; its spin is spread widely", "HSE06": -54.8, "DD-PBE0": -42.7, "r²SCAN": -48.2, "PBEsol": -35.7}], "agreement": {"margin": 1.0, "all methods": {"on_each_member's_sign": {"agree": 3, "disagree": 0}, "on_each_pair's_order": {"agree": 3, "disagree": 0}}, "DD-PBE0 against HSE06": {"on_each_member's_sign": {"agree": 3, "disagree": 0}, "on_each_pair's_order": {"agree": 3, "disagree": 0}, "mean_difference": 27.0, "mean_absolute_difference_as_percent_of_the_mean_size": 14.9, "mean_absolute_difference_in_changes_between_members_as_percent_of_their_mean_size": 13.5}, "r²SCAN against HSE06": {"on_each_member's_sign": {"agree": 3, "disagree": 0}, "on_each_pair's_order": {"agree": 3, "disagree": 0}, "mean_difference": -9.8, "mean_absolute_difference_as_percent_of_the_mean_size": 7.8, "mean_absolute_difference_in_changes_between_members_as_percent_of_their_mean_size": 12.9}, "PBEsol against HSE06": {"on_each_member's_sign": {"agree": 3, "disagree": 0}, "on_each_pair's_order": {"agree": 3, "disagree": 0}, "mean_difference": 55.7, "mean_absolute_difference_as_percent_of_the_mean_size": 30.7, "mean_absolute_difference_in_changes_between_members_as_percent_of_their_mean_size": 33.9}}}]}